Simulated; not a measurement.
{"reaction": "In(NH2)2F + NH3 → In(NH2)3 + HF", "what": "Protolysis in the gas: the NH2 of NH3 takes the place of F on In, and that leaves with its H.", "about": "One reaction of two uncharged molecules in the gas. The first is a precursor for atomic layer or chemical vapour deposition, a fragment of one or the product of its earlier exchanges, and the other a co-reactant, etchant, by-product or radical that it may meet. Such reactions run where doses overlap, and are only analogues of those on a surface. The reaction was listed by rule, so the same pair may react faster in another way, and its molecules may never have been made. Each is taken as a monomer, though some, such as BH3 and many of Al's, dimerise. Formulas show which atoms are joined, and no multiple bonds.", "method": {"program": "PySCF 2.15.1, in Gaussian basis sets with density fitting. Elements beyond Kr have scalar-relativistic core potentials, and lighter ones no relativity.", "search": "The learned potential OrbMol-v2 searched each molecule's shapes, conformers and spins. It sought the path from random guesses with the bonds half made, and by drawing the free molecules together, and followed each saddle down on both sides. Isomers of one complex are taken to interconvert freely.", "structures": "The lowest few forms of each molecule and the lowest path's saddles were relaxed in ωB97X-D3(BJ), in def2-TZVP with def2-SVP on C and H. So were that path's intermediates, and the reactants' complex and the deepest one where the potential binds them by over 34 kJ/mol, in one whole spin. That functional also gave the harmonic vibrations (by finite differences), the dipoles, the Mayer bond orders and the Hirshfeld charges, whose free atoms are spherical, spin-restricted Hartree–Fock ones.", "energies": "Single points on those structures in def2-TZVPD, with no counterpoise correction. ωB97M-V is the main method, and each molecule has the spin that is lowest in it. Open shells are unrestricted, and so is a singlet saddle, pair's complex or molecule with a partly filled d shell, where ωB97X-D3(BJ) finds that lower. Those states were tested for stability only in that functional, from which the others start. The d⁰ molecules of Cr, Ru and Os were tested too, unless a doubt says otherwise, but are taken as open shells only where all four functionals prefer that by 8 kJ/mol or more, since exact exchange favours it. Other singlet molecules are restricted and untested. r²SCAN has no exact exchange, and usually puts barriers too low. Spin–orbit coupling is left out, but for the levels of free O, OH and halogen atoms, which are from separate first-order PBE0 runs in our DFT code.", "CCSD(T)": "On restricted Hartree–Fock orbitals with a frozen core, in def2-TZVPP, plus MP2's change on going to def2-QZVPP. It isn't extrapolated to a complete basis. Transition metals' outer s and p shells, and the d shells of Ga to Br and In to I, are correlated in these valence bases with no counterpoise correction, which overbinds their saddles and complexes (by up to 26 kJ/mol, or 39%, in a few tests in MP2).", "thermal_terms": "Ideal gases at 1 bar, of rigid rotors with unscaled harmonic vibrations, each in one conformer. The entropy of modes under about 100 cm⁻¹ is damped by Grimme's formula. All the methods share these terms.", "rates": "Transition-state theory from the free reactants over each saddle, with Eckart's tunnelling. That is in series with their meeting, as hard spheres 5 Å across, and with the products' parting, by detailed balance with such a meeting (or for a single product, with its falling apart at kT/h). They're forward rates, in the limit of high pressure, with any complex in a steady state. An error of 10 kJ/mol changes one eightfold at 300 °C. The shared entropies' error can be tenfold too, and isn't in the spread."}, "known_errors": ["Against measurements on small molecules, ωB97M-V missed three of our five marks. Its reaction enthalpies are off by 7 kJ/mol on average (8%) in 27 cases with no transition metal, which passed, and by 20 (24%) in 14 with one, which missed. Its 16 rates of abstraction are off threefold on average, which passed. Its 12 other rates are off twentyfold, and their changes between like cases by 106%, which missed. The worst are its only two of transition metals: Ti(NMe2)4 with NH3 is ten million times too slow, for no known reason, and Fe(CO)4 with H2, which changes spin, 20,000 times too fast. Its 20 activation energies are off by 7 kJ/mol (42%), which missed. In that order CCSD(T), which lacks that Ti case, is off by 6%, 16%, elevenfold, eightfold and 21%. Four more cases have no calculated rate. Nearly all the rates are of silanes and germanes, and none is of Mo, W, Ru, Rh or Ir, nor of an exchange between centres, a silylation, an addition to an oxo or a transfer of O.", "In 47 random cases with a rate, most of them small, a separate search from other random starts gave one over ten times higher in 1 (2%), by 300,000 times, and over ten times lower in 2.", "DFT refines only the potential's lowest saddle for a stage, unless that fails. "], "molecules": {"In(NH2)2F": {"spin": "singlet", "reacting_bonds": ["In–F 1.96 Å, order 0.81"], "charges_e": ["In +0.77"], "dipole_D": 3.77, "symmetry_number": 1}, "NH3": {"spin": "singlet", "reacting_bonds": ["H–N 1.01 Å, order 1.00"], "dipole_D": 1.7, "symmetry_number": 3}, "In(NH2)3": {"spin": "singlet", "reacting_bonds": ["In–N 2.02 Å, order 1.04"], "charges_e": ["In +0.70"], "dipole_D": 2.59, "symmetry_number": 3}, "HF": {"spin": "singlet", "reacting_bonds": ["H–F 0.93 Å, order 0.97"], "dipole_D": 1.9, "symmetry_number": 1}}, "reaction_enthalpy_at_298_K_kJ_mol": {"ωB97M-V": 61.9, "PW6B95-D3(BJ)": 65.3, "PBE0-D3(BJ)": 60.8, "r²SCAN-D4": 69.3, "CCSD(T)": 55.4, "range": "13.9 kJ/mol, 22% of their mean size", "signs": "agree"}, "of_which_zero_point_kJ_mol": -6.4, "reaction_entropy_at_298_K_J_mol_K": -10.0, "ωB97M-V_reaction_free_energy_at_1_bar_kJ_mol": {"100 °C": 65.6, "200 °C": 66.1, "300 °C": 66.4, "400 °C": 66.5}, "paths": [{"whole_spin": "singlet", "tries": 76, "path": "The lowest found. A lower one may exist.", "stages": [{"no_barrier": "On the potential the free products can fall together into the reactants' complex with no barrier. ωB97X-D3(BJ) single points at 19 places on that approach, from +0 to -178 kJ/mol over those molecules in their lowest spins, show none over 4 kJ/mol, though one between two of them wouldn't show, and that functional and basis tend to bind more than ωB97M-V does."}], "lowest_complexes_found": [{"what": "the reactants' complex", "enthalpy_over_the_free_reactants_at_298_K_kJ_mol": {"ωB97M-V": -89.4, "PW6B95-D3(BJ)": -83.4, "PBE0-D3(BJ)": -88.1, "r²SCAN-D4": -90.9, "range": "7.5 kJ/mol, 9% of their mean size", "signs": "agree"}, "entropy_at_298_K_J_mol_K": -133.6, "parting": ["In–F 2.00 Å, order 0.75", "H–N 1.02 Å, order 0.96"], "forming": ["In–N 2.31 Å, order 0.38", "H–F 2.60 Å, order 0.00"], "charge_on_the_first_reactants_atoms_e": -0.26}]}], "rates": {"no_saddle": "The methods enter only by the reaction's free energy, so their agreement says nothing of the rate's error.", "°C": [100, 200, 300, 400], "log10_rate_constant_cm3_per_molecule_and_s": {"ωB97M-V": [-18.5, -16.5, -15.2, -14.3], "PW6B95-D3(BJ)": [-18.9, -16.9, -15.5, -14.6], "PBE0-D3(BJ)": [-18.3, -16.4, -15.1, -14.2], "r²SCAN-D4": [-19.5, -17.3, -15.9, -14.9], "CCSD(T)": [-17.5, -15.8, -14.7, -13.8], "range": [2.0, 1.5, 1.2, 1.1]}, "ωB97M-V_log10_chance_per_collision": [-9.2, -7.3, -6.1, -5.2], "ωB97M-V_limited_at_300_°C_by": "the products' parting, so this is only a ceiling, and the need to line up can make the real rate far lower"}, "run_times": ["search over shapes, conformers and spins, with the learned potential OrbMol-v2, 4 runs (2 to 10 atoms): 12 to 23 s each on 4 vCPUs (AMD EPYC, Intel Xeon).", "ωB97X-D3(BJ) relaxations and vibrations, and single points in four functionals, in PySCF, 2 runs (8 to 10 atoms): 198 to 226 s each on 8 vCPUs (AMD EPYC).", "ωB97X-D3(BJ) relaxations and vibrations, and single points in four functionals, in PySCF, 2 runs (2 to 4 atoms): 10 to 16 s each on 4 vCPUs (AMD EPYC).", "search for a reaction's path, with the learned potential OrbMol-v2 (12 atoms): 306 s on 16 vCPUs (AMD EPYC).", "ωB97X-D3(BJ) single points along a path, in PySCF (12 atoms): 84 s on 8 vCPUs (AMD EPYC).", "ωB97X-D3(BJ) relaxation of a complex, its vibrations, and single points in four functionals, in PySCF (12 atoms): 609 s on 8 vCPUs (AMD EPYC).", "CCSD(T) in a triple-zeta basis, and MP2 in that and a quadruple-zeta one, in PySCF, 2 runs (8 to 10 atoms): 286 to 305 s each on 8 vCPUs (Intel Xeon).", "CCSD(T) in a triple-zeta basis, and MP2 in that and a quadruple-zeta one, in PySCF, 2 runs (2 to 4 atoms): 4 to 8 s each on 4 vCPUs (AMD EPYC)."]}